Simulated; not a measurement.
{"formula": "Sc8Ni2Pt", "space_group": "C2/m", "property": "magnetic ground state among collinear orders", "method": {"name": "r²SCAN", "program": "dft", "known_error": "On metals with no moment on V to Ni or in an f shell in our tests, it told rightly whether a magnet has a net moment or is an antiferromagnet in 4 of 7, gave moments to 7 of 18 that have no magnetic order, and made weak magnets' moments several times too large. Its competing phases and elements may have used any of our builds. Put on one zero, their energies agreed within 0.13 meV per atom in nine of ten, but about one magnetic run in fifty ended in another state."}, "notes": ["The moments are spins alone, and a site's is that within a sphere whose radius is about 0.4 of its atom's shortest bond.", "A label such as Sc1 counts that element's sites, in the structure's order.", "The values with spin–orbit coupling rest on a further run, with no atom moved and the spins started along c. All the others leave it out.", "The polarisation is averaged over about 0.1 eV."], "caution": "Some of these results are doubtful; see the notes after them.", "values": {"magnetic_order": "ferromagnetic", "kind_of_order_is_decided_in_this_method": false, "net_moment_μB_per_formula_unit": 0.56, "magnetisation_T": 0.03, "site_moments_μB": {"Sc1": 0.12, "Sc4": 0.06}, "spin_polarisation_at_fermi_level_percent": 19, "with_spin_orbit": {"net_spin_moment_μB_per_formula_unit": 0.62}, "without_it_on_the_same_k_points": {"net_spin_moment_μB_per_formula_unit": 0.61}, "list_of_orders": [{"order": "parallel spins", "energy_meV_per_magnetic_atom": 0}, {"order": "no moments", "energy_meV_per_magnetic_atom": 3.6}]}, "structure": {"cell": {"a": 15.783, "b": 4.68, "c": 6.268, "beta": 108.96}, "sites": [["Sc", "4i", 0.0974, 0, 0.4583], ["Sc", "4i", 0.1736, 0, 0.9762], ["Sc", "4i", 0.3036, 0, 0.6872], ["Sc", "4i", 0.4663, 0, 0.2152], ["Ni", "4i", 0.3177, 0, 0.3006], ["Pt", "2a", 0, 0, 0]], "relaxed_in": "r²SCAN", "starting_structure": "a guess, made by putting other elements into another crystal's structure, and relaxing or resizing it with learned potentials"}, "ground_state": {"method": "r²SCAN", "program": "dft", "energy_above_hull_meV_per_atom": 2}, "notes_on_the_results": {"notes": ["By their coarse meshes of k-points, the list's energies can be several meV off.", "The magnetic order is undecided, since the lowest states are too close to rank with confidence. One of them has no moments, and the values are for another. DFT often gives a metal weak moments that the real one lacks, so this one's may not be real.", "No state is clearly lower than this one, of those found from seven collinear starts. The list's distances and energies, per magnetic atom, are from rougher runs with fewer k-points, on the structure relaxed from parallel spins. With the two compared states relaxed and with the full k-points, the best other state lies 1.2 meV per magnetic atom higher. One rougher run, whose opposed spins are slight within the atomic spheres, ended 1.8 meV per magnetic atom above parallel spins, and isn't counted among the other states. The atoms that count as magnetic here are half of the Sc."]}}